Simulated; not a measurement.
{"material": "F-43m BeS(110) on Pbam Ca₂SnO₄(101)", "family": "junctions of semiconductors and insulators", "design": {"substrate": "Ca2SnO4", "film": "BeS", "fit": 1}, "method": "One abrupt interface between two stoichiometric slabs in vacuum, at 0 K, with the film strained to the substrate. Indices are on the axes of each space group's standard setting. Each crystal was relaxed beforehand in r²SCAN+rVV10 in VASP. The learned potential PET-MAD ranked its faces and endings, and with D3 chose the arrangement, and but for magnetic metals and some other magnets set the film's thinning and inner displacements and each slab's far face, which DFT holds as they are. r²SCAN+rVV10 in our DFT code (PAW, 480 eV, dipole correction) relaxed up to 6 Å on each side of the interface, and the same atoms of each slab alone, for up to three pairs of endings. The values are those of the pair with the highest work of separation less the cost of its two cuts, which is the potential's less what the bare slabs gain in DFT. Band edges are those of the unstrained bulk crystals in HSE06, plus any spin–orbit shift from r²SCAN in VASP, lined up by the atoms' potentials in each slab's middle, and followed to the interface along any field there.", "check_against_measurements": {"summary": "The valence offsets were compared with published measurements on 103 pairs, whatever face was measured, and the conduction offsets on 40, many of them derived from measured gaps. They were 0.91 and 0.93 eV off (root mean square). Half of the valence offsets were within 0.38 eV, but 19 missed by over 1 eV, and the worst by 3.9 eV. Sorted afterwards, those with a face that is said to be made neutral by a partly filled plane, or with a warning of a field, did no better than predicting no change, and those with a gap of over 6 eV were about 1.2 eV off. The work and the dipole are unchecked. About a fifth of the library was added after this comparison: most of its magnets, ordered alloys and semimetals, every crystal of over 24 atoms, and those with Pr, Nd or a noble gas.", "properties": {"valence offset": {"bar": "missed, with a mean error in a change of 0.92 eV, against a bar of 0.35 and 1.76 for predicting no change", "least_change_taken_as_resolved": "0.95 eV"}, "conduction offset": {"bar": "missed, with a mean error in a change of 0.70 eV, against a bar of 0.35 and 1.42 for predicting no change", "least_change_taken_as_resolved": "0.95 eV"}}}, "known_limit": "Our DFT code often warns that a k-mesh, which is shifted off Γ, lacks the crystal's symmetry. For 107 bulk crystals with that warning, the HSE06 gaps were within 0.1 eV of VASP's. Its effect on the slabs is untested.", "warnings": ["Nothing tests how far the two crystals would react in time, or whether this interface could be grown. Other faces, endings or oxygen contents can give very different values."], "caution": "Some of these results are doubtful; see the notes after them.", "substrate": {"formula": "Ca2SnO4", "space_group": "Pbam", "lattice_lengths_A": [5.748, 9.68, 3.268], "face": "(101)", "cells_in_the_ending": 1, "outer_planes_before_relaxing": "O, CaO at 0.5 Å, CaSn at 0.9 Å, O₂ at 1.3 Å (the cut goes through a plane of O₃, and leaves it partly filled, with O)", "on_the_relaxed_bare_face": "each element's outermost atom lies at a depth of 0.0 Å for O, 0.2 Å for Ca and 0.6 Å for Sn", "hse06_gap_eV": 4.47, "r2scan_rvv10_gap_without_spin_orbit_coupling_eV": 3.46, "spin_orbit_coupling_included": true, "bare_ionisation_energy_eV": 6.29, "bare_electron_affinity_eV": 1.82}, "film": {"formula": "BeS", "space_group": "F-43m", "lattice_lengths_A": [4.865, 4.865, 4.865], "face": "(110)", "cells_in_the_ending": 1, "outer_planes_before_relaxing": "BeS, BeS at 1.7 Å", "on_the_relaxed_bare_face": "each element's outermost atom lies at a depth of 0.0 Å for S and 0.5 Å for Be", "note": "The lattice lengths are the unstrained crystal's, and the bare levels the strained film's.", "hse06_gap_eV": 4.08, "r2scan_rvv10_gap_without_spin_orbit_coupling_eV": 3.53, "spin_orbit_coupling_included": false, "bare_ionisation_energy_eV": 7.06, "bare_electron_affinity_eV": 2.98}, "fit": "4 cells of BeS(110) on 1 of Ca₂SnO₄(101), with [1-10] along [10-1], in 64.0 Å² and 179 atoms; the film is strained by −0.5% and −3.9% in the plane and +0.9% along its normal", "values": {"valence_offset_eV": 1.42, "conduction_offset_eV": 1.02, "work_of_separation_J_per_m2": 1.08, "shortest_distance_across_A": 1.58, "interface_dipole_eV": 2.19, "alignment": "staggered (type II), with the lower conduction edge in Ca₂SnO₄ and the higher valence edge in BeS"}, "standard_errors": {}, "definitions": {"valence_offset_eV": "The film's valence edge less the substrate's.", "conduction_offset_eV": "The film's conduction edge less the substrate's.", "work_of_separation_J_per_m2": "The energy to part the interface into two relaxed slabs, with the film still strained.", "shortest_distance_across_A": "The shortest distance between an atom of the substrate and one of the film.", "interface_dipole_eV": "How far joining raises the film's levels against the substrate's, from where a common vacuum level puts them."}, "search": ["the learned potential PET-MAD, with D3's dispersion, relaxed 32 placings, and has a work of separation of 1.15 J/m² for this one", "Ca₂SnO₄ ends, before relaxing and in one cell of its face, in O, CaO at 0.5 Å, CaSn at 0.9 Å, O₂ at 1.3 Å (the cut goes through a plane of O₃, and leaves it partly filled, with O)", "BeS ends, before relaxing and in one cell of its face, in BeS, BeS at 1.7 Å"], "other_endings": [], "bonding": "shortest distance across 1.58 Å (Be–O, the film's atom first); contacts within 1.17 times their covalent radii and 0.7 Å of both atoms' shortest: Be–O 3.1 per nm² at 1.58 Å, S–Sn 1.6 per nm² at 2.65 Å, S–Ca 3.1 per nm² at 2.67–3.03 Å", "structure": {"cell_A": [[6.612, 0.0, 0.0], [0.0, 9.68, 0.0], [0.0, 0.0, 50.4]], "symbols": "O O Ca Sn Ca O O O O Ca Sn Ca O O O O Ca Sn Ca O O O O Ca Sn Ca O O O O Ca Sn Ca O O O O Ca Sn Ca O O O O Ca Sn Ca O O O O Ca Sn Ca O O O O Ca Sn Ca O O O O Ca Sn Ca O O O O Ca Sn Ca O O O O Ca Sn Ca O O O O Ca Sn Ca O O Be S Be S Be S Be S Be S Be S Be S Be S Be S Be S Be S Be S Be S Be S Be S Be S Be S Be S Be S Be S Be S Be S Be S Be S Be S Be S Be S Be S Be S Be S Be S Be S Be S Be S Be S Be S Be S Be S Be S Be S Be S Be S Be S Be S", "substrate_atoms": 91, "positions_from_the_learned_potential_A": [[1.82, 4.42, 6.63], [5.6, 3.1, 6.63], [2.65, 6.39, 6.85], [6.51, 4.74, 7.18], [3.4, 2.91, 7.08], [0.43, 6.71, 7.29], [4.24, 0.36, 7.79], [4.54, 5.5, 7.78], [1.66, 1.76, 8.07], [5.3, 7.93, 8.19], [2.44, 0.05, 8.65], [6.0, 1.69, 8.43], [2.93, 7.76, 8.7], [0.11, 4.41, 9.22], [0.43, 9.14, 9.22], [4.08, 3.01, 9.39], [1.09, 6.63, 9.66], [4.74, 4.87, 9.82], [1.83, 3.11, 10.02], [5.44, 6.75, 10.23], [2.65, 0.42, 10.65], [2.83, 5.35, 10.62], [0.0, 1.85, 10.83], [3.62, 7.9, 11.08], [0.64, 9.67, 11.28], [4.36, 1.8, 11.42], [1.34, 7.8, 11.66], [5.1, 4.36, 11.89], [5.33, 9.21, 12.02], [2.47, 2.97, 12.28], [6.11, 6.6, 12.47], [3.15, 4.84, 12.67], [0.2, 3.08, 12.87], [3.84, 6.71, 13.06], [0.98, 0.48, 13.31], [1.21, 5.32, 13.44], [4.97, 1.87, 13.7], [2.0, 7.92, 13.89], [5.65, 0.0, 14.09], [2.7, 1.76, 14.29], [6.34, 7.81, 14.48], [3.48, 4.36, 14.73], [3.71, 9.21, 14.86], [0.86, 2.97, 15.12], [4.5, 6.6, 15.31], [1.54, 4.84, 15.51], [5.2, 3.08, 15.71], [2.22, 6.71, 15.9], [5.98, 0.48, 16.15], [6.21, 5.32, 16.28], [3.35, 1.87, 16.54], [0.38, 7.92, 16.73], [4.04, 0.0, 16.93], [1.08, 1.76, 17.13], [4.72, 7.81, 17.32], [1.87, 4.36, 17.57], [2.1, 9.21, 17.71], [5.85, 2.97, 17.96], [2.88, 6.6, 18.15], [6.54, 4.84, 18.35], [3.58, 3.08, 18.55], [0.61, 6.71, 18.74], [4.36, 0.48, 19.0], [4.61, 5.33, 19.16], [1.74, 1.87, 19.35], [5.34, 7.88, 19.61], [2.44, 9.68, 19.73], [6.06, 1.78, 19.93], [3.09, 7.82, 20.2], [0.27, 4.35, 20.41], [0.44, 9.24, 20.35], [4.23, 2.96, 20.78], [1.25, 6.56, 21.03], [4.96, 4.82, 21.22], [1.98, 3.04, 21.33], [5.63, 6.66, 21.72], [2.65, 0.53, 21.77], [3.04, 5.4, 21.99], [0.11, 1.89, 22.29], [3.69, 7.92, 22.57], [0.66, 9.64, 22.34], [4.37, 1.69, 22.82], [1.47, 7.94, 22.93], [5.16, 4.09, 23.19], [5.44, 9.24, 23.1], [2.57, 2.97, 23.52], [6.39, 7.03, 24.08], [3.32, 4.77, 23.95], [0.44, 3.31, 24.14], [4.36, 6.26, 24.87], [1.43, 5.47, 24.58], [1.39, 5.19, 43.26], [3.04, 9.06, 43.77], [3.04, 7.95, 41.99], [1.39, 6.72, 41.92], [1.39, 5.53, 40.19], [3.04, 9.13, 40.22], [3.04, 7.95, 38.48], [1.39, 6.71, 38.48], [1.39, 5.53, 36.74], [3.04, 9.13, 36.74], [3.04, 7.95, 35.01], [1.39, 6.71, 35.01], [1.39, 5.53, 33.27], [3.04, 9.13, 33.28], [3.04, 7.95, 31.54], [1.39, 6.71, 31.54], [1.4, 5.57, 29.75], [3.03, 9.1, 29.79], [3.03, 7.95, 27.99], [1.39, 6.7, 27.93], [1.38, 5.24, 26.14], [3.06, 9.14, 26.17], [1.39, 0.35, 43.26], [3.04, 4.22, 43.77], [3.04, 3.11, 41.99], [1.39, 1.88, 41.92], [1.39, 0.69, 40.19], [3.04, 4.29, 40.22], [3.04, 3.11, 38.48], [1.39, 1.87, 38.48], [1.39, 0.69, 36.74], [3.04, 4.29, 36.74], [3.04, 3.11, 35.01], [1.39, 1.87, 35.01], [1.39, 0.69, 33.27], [3.04, 4.29, 33.28], [3.04, 3.11, 31.54], [1.39, 1.87, 31.54], [1.39, 0.66, 29.86], [3.05, 4.32, 29.83], [3.07, 3.05, 28.18], [1.38, 1.88, 28.16], [1.45, 0.4, 26.81], [3.06, 4.14, 26.49], [4.7, 5.19, 43.26], [6.35, 9.06, 43.77], [6.35, 7.95, 41.99], [4.7, 6.72, 41.92], [4.7, 5.53, 40.19], [6.35, 9.13, 40.22], [6.35, 7.95, 38.48], [4.7, 6.71, 38.48], [4.7, 5.53, 36.74], [6.35, 9.13, 36.74], [6.35, 7.95, 35.01], [4.7, 6.71, 35.01], [4.7, 5.53, 33.27], [6.35, 9.13, 33.28], [6.35, 7.95, 31.54], [4.7, 6.71, 31.54], [4.7, 5.56, 29.79], [6.36, 9.1, 29.81], [6.38, 7.94, 28.03], [4.69, 6.76, 28.05], [4.57, 5.59, 26.29], [6.38, 9.16, 26.24], [4.7, 0.35, 43.26], [6.35, 4.22, 43.77], [6.35, 3.11, 41.99], [4.7, 1.88, 41.92], [4.7, 0.69, 40.19], [6.35, 4.29, 40.22], [6.35, 3.11, 38.48], [4.7, 1.87, 38.48], [4.7, 0.69, 36.74], [6.35, 4.29, 36.74], [6.35, 3.11, 35.01], [4.7, 1.87, 35.01], [4.7, 0.69, 33.27], [6.35, 4.29, 33.28], [6.35, 3.11, 31.54], [4.7, 1.87, 31.54], [4.7, 0.63, 29.88], [6.35, 4.33, 29.84], [6.32, 3.13, 28.16], [4.71, 1.83, 28.19], [4.7, 0.39, 26.8], [6.21, 4.24, 26.48]], "relaxed_positions_A": [[1.82, 4.42, 6.63], [5.6, 3.1, 6.63], [2.65, 6.39, 6.85], [6.51, 4.74, 7.18], [3.4, 2.91, 7.08], [0.43, 6.71, 7.29], [4.24, 0.36, 7.79], [4.54, 5.5, 7.78], [1.66, 1.76, 8.07], [5.3, 7.93, 8.19], [2.44, 0.05, 8.65], [6.0, 1.69, 8.43], [2.93, 7.76, 8.7], [0.11, 4.41, 9.22], [0.43, 9.14, 9.22], [4.08, 3.01, 9.39], [1.09, 6.63, 9.66], [4.74, 4.87, 9.82], [1.83, 3.11, 10.02], [5.44, 6.75, 10.23], [2.65, 0.42, 10.65], [2.83, 5.35, 10.62], [0.0, 1.85, 10.83], [3.62, 7.9, 11.08], [0.64, 9.67, 11.28], [4.36, 1.8, 11.42], [1.34, 7.8, 11.66], [5.1, 4.36, 11.89], [5.33, 9.21, 12.02], [2.47, 2.97, 12.28], [6.11, 6.6, 12.47], [3.15, 4.84, 12.67], [0.2, 3.08, 12.87], [3.84, 6.71, 13.06], [0.98, 0.48, 13.31], [1.21, 5.32, 13.44], [4.97, 1.87, 13.7], [2.0, 7.92, 13.89], [5.65, 0.0, 14.09], [2.7, 1.76, 14.29], [6.34, 7.81, 14.48], [3.48, 4.36, 14.73], [3.71, 9.21, 14.86], [0.86, 2.97, 15.12], [4.5, 6.6, 15.31], [1.54, 4.84, 15.51], [5.2, 3.08, 15.71], [2.22, 6.71, 15.9], [5.98, 0.48, 16.15], [6.21, 5.32, 16.28], [3.35, 1.87, 16.54], [0.38, 7.92, 16.73], [4.04, 0.0, 16.93], [1.08, 1.76, 17.13], [4.72, 7.81, 17.32], [1.87, 4.36, 17.57], [2.1, 9.21, 17.71], [5.85, 2.97, 17.96], [2.88, 6.6, 18.15], [6.54, 4.84, 18.35], [3.58, 3.08, 18.55], [0.61, 6.71, 18.74], [4.36, 0.48, 19.0], [4.61, 5.33, 19.15], [1.73, 1.87, 19.34], [5.34, 7.87, 19.61], [2.44, 9.68, 19.73], [6.05, 1.78, 19.94], [3.09, 7.82, 20.2], [0.27, 4.35, 20.41], [0.44, 9.24, 20.35], [4.23, 2.97, 20.77], [1.26, 6.57, 21.03], [4.96, 4.82, 21.21], [1.97, 3.04, 21.32], [5.63, 6.66, 21.71], [2.65, 0.54, 21.76], [3.04, 5.42, 21.98], [0.11, 1.89, 22.28], [3.7, 7.92, 22.55], [0.66, 9.65, 22.34], [4.37, 1.7, 22.82], [1.47, 7.95, 22.92], [5.16, 4.1, 23.18], [5.44, 9.25, 23.08], [2.57, 2.98, 23.52], [6.4, 7.04, 24.07], [3.32, 4.79, 23.94], [0.44, 3.32, 24.12], [4.37, 6.26, 24.87], [1.43, 5.48, 24.58], [1.39, 5.17, 43.29], [3.04, 9.04, 43.81], [3.04, 7.94, 42.03], [1.39, 6.7, 41.96], [1.39, 5.52, 40.22], [3.04, 9.11, 40.26], [3.04, 7.94, 38.52], [1.39, 6.7, 38.52], [1.39, 5.52, 36.78], [3.04, 9.12, 36.78], [3.04, 7.94, 35.05], [1.39, 6.7, 35.05], [1.39, 5.52, 33.31], [3.04, 9.12, 33.31], [3.04, 7.94, 31.58], [1.39, 6.7, 31.58], [1.39, 5.56, 29.78], [3.03, 9.09, 29.82], [3.02, 7.94, 28.01], [1.39, 6.68, 27.96], [1.38, 5.24, 26.14], [3.06, 9.14, 26.19], [1.39, 0.33, 43.29], [3.04, 4.2, 43.81], [3.04, 3.1, 42.03], [1.39, 1.86, 41.96], [1.39, 0.68, 40.22], [3.04, 4.27, 40.26], [3.04, 3.1, 38.52], [1.39, 1.86, 38.52], [1.39, 0.68, 36.78], [3.04, 4.28, 36.78], [3.04, 3.1, 35.05], [1.39, 1.86, 35.05], [1.39, 0.68, 33.31], [3.04, 4.28, 33.31], [3.04, 3.1, 31.58], [1.39, 1.86, 31.58], [1.39, 0.65, 29.89], [3.04, 4.3, 29.86], [3.07, 3.04, 28.19], [1.38, 1.87, 28.19], [1.44, 0.4, 26.83], [3.07, 4.13, 26.49], [4.69, 5.17, 43.29], [6.35, 9.04, 43.81], [6.35, 7.94, 42.03], [4.7, 6.7, 41.96], [4.69, 5.52, 40.22], [6.35, 9.11, 40.26], [6.35, 7.94, 38.52], [4.7, 6.7, 38.52], [4.69, 5.52, 36.78], [6.35, 9.12, 36.78], [6.35, 7.94, 35.05], [4.7, 6.7, 35.05], [4.69, 5.52, 33.31], [6.35, 9.12, 33.31], [6.35, 7.94, 31.58], [4.7, 6.7, 31.58], [4.69, 5.55, 29.81], [6.36, 9.09, 29.84], [6.38, 7.92, 28.06], [4.69, 6.74, 28.06], [4.57, 5.58, 26.29], [6.38, 9.15, 26.26], [4.69, 0.33, 43.29], [6.35, 4.2, 43.81], [6.35, 3.1, 42.03], [4.7, 1.86, 41.96], [4.69, 0.68, 40.22], [6.35, 4.27, 40.26], [6.35, 3.1, 38.52], [4.7, 1.86, 38.52], [4.69, 0.68, 36.78], [6.35, 4.28, 36.78], [6.35, 3.1, 35.05], [4.7, 1.86, 35.05], [4.69, 0.68, 33.31], [6.35, 4.28, 33.31], [6.35, 3.1, 31.58], [4.7, 1.86, 31.58], [4.7, 0.62, 29.9], [6.35, 4.31, 29.87], [6.33, 3.12, 28.17], [4.71, 1.82, 28.21], [4.69, 0.38, 26.81], [6.22, 4.23, 26.49]], "largest_force_eV_per_A": 0.027}, "notes_on_the_results": {"warnings": ["Ca₂SnO₄'s bare levels, and so the dipole, are those of its partly filled plane, and may be far from a real surface's. So may the line-up, where the crystals hardly bond."]}, "run_times": ["structure search with the learned potential PET-MAD and D3 (179 atoms): 337 s on 16 vCPUs (AMD EPYC).", "r²SCAN+rVV10 potentials and edges of a bulk crystal in our DFT code, 2 runs (2 to 14 atoms): 4 to 17 s each on 16 vCPUs (AMD EPYC, Intel Xeon).", "HSE06 band edges of a bulk crystal in our DFT code, 2 runs (2 to 14 atoms): 6 to 13 s each on 16 vCPUs (AMD EPYC).", "r²SCAN+rVV10 relaxation of a slab in our DFT code, 3 runs (88 to 179 atoms): 38 to 178 s each on 16 vCPUs (AMD EPYC, Intel Xeon).", "r²SCAN+rVV10 single point of a slab in our DFT code, 3 runs (88 to 179 atoms): 32 to 115 s each on 16 vCPUs (AMD EPYC, Intel Xeon)."]}